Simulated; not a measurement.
{"formula": "MgPdCm2O6", "space_group": "P2_1/c", "property": "magnetic ordering temperature, exchange couplings and magnons", "method": {"name": "r²SCAN fit to collinear orders' energies, with a classical Monte Carlo", "program": "The DFT code and UppASD 6.0.2", "known_error": "Our tests had too few crystals with such spins to give its error."}, "notes": ["The couplings are from the energies of collinear orders, with the relaxed crystal held. 23 runs were made, in cells of up to 40 atoms. The k-meshes have 24 to 36 points.", "The Curie–Weiss temperature is much rougher than an ordering temperature, and can have the wrong sign where couplings compete.", "With the same couplings, quantum spins S would have mean-field and Curie–Weiss temperatures (S + 1)/S times as large as these classical ones.", "The remaining notes are on the crystal's structure and ground state.", "Nearly all the compounds of Cm from which the hull is built are copies of like elements' compounds, so a missing competing phase is likelier than usual.", "The gap in r²SCAN is typically 20 to 30% too narrow, by our tests.", "With spin–orbit coupling a gap in r²SCAN is usually too narrow, so it needn't be nearer the real one than the gap without.", "r²SCAN can choose the wrong magnetic order, or give one to a crystal that really has none."], "values": {"neel_temperature_K": null}, "structure": {"cell": {"a": 5.43, "b": 5.673, "c": 9.475, "beta": 124.82}, "sites": [["Mg", "2a", 0, 0, 0], ["Pd", "2d", 0.5, 0, 0.5], ["Cm", "4e", 0.2654, 0.0614, 0.7494], ["O", "4e", 0.1537, 0.0306, 0.253], ["O", "4e", 0.2527, 0.6988, 0.0507], ["O", "4e", 0.3583, 0.2055, 0.0526]], "relaxed_in": "r²SCAN", "starting_structure": "a guess, made by putting other elements into another crystal's structure, with its cell estimated from like compounds, by learned potentials and a fit to DFT's volumes"}, "ground_state": {"method": "r²SCAN", "program": "dft", "energy_above_hull_meV_per_atom": 0, "magnetic_order": "antiferromagnetic"}, "notes_on_the_results": {"notes": ["Because of the f moments of Cm, none of the figures below is given as a value.", "They are fitted to E = −Σ J e·e over pairs of unit vectors, so a positive J favours parallel spins. There are 14 couplings, out to 6.6 Å, which take in those of longer bonds. Of the couplings, 3 are too small to tell from none, and taken as none. The fit misses the energies by 0.01 meV per spin, where those energies span 11 meV per spin. The spins are Cm 7.0 μB, by the orders' net moments. Spin–orbit coupling is left out, and the functional describes the f moments of Cm badly, so what follows may be far from the truth.", "The chief couplings in meV, each with the first atom's number of such neighbours and how their spins lie: Cm–Cm −2.27 (2 at 3.81 Å, opposed), −2.20 (1 at 3.95 Å, opposed), −1.99 (1 at 3.96 Å, opposed), −1.06 (2 at 4.05 Å, opposed), −0.11 (4 at 5.20 Å, parallel), −0.02 (2 at 5.67 Å, parallel), +0.05 (2 at 5.91 Å, parallel), −0.01 (2 at 5.91 Å, parallel), −0.21 (1 at 6.32 Å, opposed), −0.07 (1 at 6.56 Å, opposed).", "All of one atom's couplings add up to: Cm +10.7 meV. In such a sum each counts as positive where it favours this order. In the model, parallel spins lie 11 meV per spin above this order, with the structure held.", "In the model this order is stable against every small turn, so no spiral, canting or other order lies lower.", "In a classical Monte Carlo (UppASD) it orders at 29 K, against 41 K in mean field. The Curie–Weiss temperature is −45 K for these classical spins.", "Magnons, by UppASD's linear spin-wave theory without anisotropy: their band is 3.1 meV wide, and long waves travel at 1.1 km/s."]}, "run_times": {"this_property": ["r²SCAN single point, 3 runs (20 atoms, 36 k-points, spin-polarised): 82 s to 2.1 min each on 4 vCPUs (Intel Xeon), summing to 5.5 min.", "r²SCAN single point, 20 runs (spin-polarised): from 18 s (40 atoms, 3×3×3 k-mesh) to 78 s (40 atoms, 24 k-points) on 16 vCPUs, summing to 15 min.", "UppASD, classical Heisenberg Monte Carlo temperature scan with the model's ground state and spin waves (4 spins and 36 couplings per cell, supercells of some thousands of spins): 23 s on 16 vCPUs (AMD EPYC).", "Together these used 4.6 vCPU-hours."]}}